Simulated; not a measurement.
{"formula": "Fr2TlAlH6", "space_group": "Fm-3m", "property": "band gap", "method": {"name": "HSE06, without phonons or spin–orbit coupling, but for the values that name the coupling", "program": "dft", "known_error": "In our tests on 150 semiconductors to which it gave 1 to 4 eV, HSE06 missed the measured gap by 0.3 eV on average, and was up to about 1 eV too narrow in ionic ones."}, "notes": ["HSE06's band edges were sought on its k-mesh, at points where the ground state's bands lie at or near their edges, and where its own levels pointed to a narrower gap. So a place that symmetry doesn't fix is usually taken from those bands, and is only rough.", "The change that spin–orbit coupling makes to the gap is from HSE06 made self-consistent with it.", "In our tests on 16 gaps under 4 eV, HSE06 with the coupling was 0.2 eV narrower than measured on average, and it can be 1 eV narrower in an ionic crystal.", "Coordinates of k are in the reciprocal axes of the conventional cell.", "The remaining notes are on the crystal's structure and ground state.", "Nearly all the compounds of Fr from which the hull is built are copies of like elements' compounds, so a missing competing phase is likelier than usual."], "structure": {"cell": {"a": 8.953}, "sites": [["Fr", "8c", 0.25, 0.25, 0.25], ["Tl", "4a", 0, 0, 0], ["Al", "4b", 0.5, 0.5, 0.5], ["H", "24e", 0.3006, 0, 0]], "relaxed_in": "r²SCAN", "starting_structure": "a guess, made by putting other elements into another crystal's structure, with its cell estimated from like compounds, by learned potentials and a fit to DFT's volumes"}, "values": {"band_gap_eV": 1.74, "gap_type": "indirect", "valence_top_at": "X", "conduction_bottom_at": "L", "least_direct_gap_eV": 2.74, "least_direct_gap_at": "near k = (1, 0.13, 0)", "band_gap_with_spin_orbit_eV": 1.63, "least_direct_gap_with_spin_orbit_eV": 2.13}, "ground_state": {"method": "r²SCAN", "program": "dft", "energy_above_hull_meV_per_atom": 70, "band_gap_eV": 1.46, "band_gap_with_spin_orbit_eV": 1.34, "magnetic_order": "none"}, "run_times": {"this_property": ["HSE06 single point with band energies, 2 runs (10 atoms): 10 s (3×3×3 k-mesh, bands at 3 k-points) and 16 s (5×5×5 k-mesh, bands at 4 k-points) on 16 vCPUs (Intel Xeon).", "HSE06+SOC single point with band energies (10 atoms, 3×3×3 k-mesh, bands at 3 k-points): 4.1 min on 32 vCPUs (Intel Xeon).", "Together these used 2.3 vCPU-hours."]}}